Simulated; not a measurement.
{"material": "I-42d ZnSnSb₂(110) on Pnma BiCuS₂(100)", "family": "junctions of semiconductors and insulators", "design": {"substrate": "BiCuS2", "film": "ZnSnSb2", "fit": 1}, "method": "One abrupt interface between two stoichiometric slabs in vacuum, at 0 K, with the film strained to the substrate. Indices are on the axes of each space group's standard setting. Each crystal was relaxed beforehand in r²SCAN+rVV10 in VASP. The learned potential PET-MAD ranked its faces and endings, and with D3 chose the arrangement, and but for magnetic metals and some other magnets set the film's thinning and inner displacements and each slab's far face, which DFT holds as they are. r²SCAN+rVV10 in our DFT code (PAW, 480 eV, dipole correction) relaxed up to 6 Å on each side of the interface, and the same atoms of each slab alone, for up to three pairs of endings. The values are those of the pair with the highest work of separation less the cost of its two cuts, which is the potential's less what the bare slabs gain in DFT. Band edges are those of the unstrained bulk crystals in HSE06, plus any spin–orbit shift, lined up by the atoms' potentials in each slab's middle, and followed to the interface along any field there. The spin–orbit shifts of BiCuS₂ and ZnSnSb₂ are HSE06's own, on that build. They're how far the whole zone's edges move, against the mean potential, when the coupling is turned on.", "check_against_measurements": {"summary": "The valence offsets were compared with published measurements on 103 pairs, whatever face was measured, and the conduction offsets on 40, many of them derived from measured gaps. They were 0.91 and 0.93 eV off (root mean square). Half of the valence offsets were within 0.38 eV, but 19 missed by over 1 eV, and the worst by 3.9 eV. Sorted afterwards, those with a face that is said to be made neutral by a partly filled plane, or with a warning of a field, did no better than predicting no change, and those with a gap of over 6 eV were about 1.2 eV off. The work and the dipole are unchecked. About a fifth of the library was added after this comparison: most of its magnets, ordered alloys and semimetals, every crystal of over 24 atoms, and those with Pr, Nd or a noble gas.", "properties": {"valence offset": {"bar": "missed, with a mean error in a change of 0.92 eV, against a bar of 0.35 and 1.76 for predicting no change", "least_change_taken_as_resolved": "0.95 eV"}, "conduction offset": {"bar": "missed, with a mean error in a change of 0.70 eV, against a bar of 0.35 and 1.42 for predicting no change", "least_change_taken_as_resolved": "0.95 eV"}}}, "known_limit": "Our DFT code often warns that a k-mesh, which is shifted off Γ, lacks the crystal's symmetry. For 107 bulk crystals with that warning, the HSE06 gaps were within 0.1 eV of VASP's. Its effect on the slabs is untested.", "warnings": ["Nothing tests how far the two crystals would react in time, or whether this interface could be grown. Other faces, endings or oxygen contents can give very different values."], "caution": "Some of these results are doubtful; see the notes after them.", "substrate": {"formula": "BiCuS2", "space_group": "Pnma", "lattice_lengths_A": [6.179, 3.892, 14.384], "face": "(100)", "cells_in_the_ending": 1, "outer_planes_before_relaxing": "S₂, Bi₂Cu₂ at 0.8 Å, S₂ at 1.5 Å", "on_the_relaxed_bare_face": "each element's outermost atom lies at a depth of 0.0 Å for S, 0.3 Å for Bi and 1.2 Å for Cu", "hse06_gap_eV": 1.08, "r2scan_rvv10_gap_without_spin_orbit_coupling_eV": 0.73, "spin_orbit_coupling_included": true, "bare_ionisation_energy_eV": 4.81, "bare_electron_affinity_eV": 3.73}, "film": {"formula": "ZnSnSb2", "space_group": "I-42d", "lattice_lengths_A": [6.287, 6.287, 12.616], "face": "(110)", "cells_in_the_ending": 1, "outer_planes_before_relaxing": "ZnSnSb₂, ZnSnSb₂ at 2.3 Å", "on_the_relaxed_bare_face": "each element's outermost atom lies at a depth of 0.0 Å for Sb, 0.8 Å for Sn and 0.8 Å for Zn", "note": "The lattice lengths are the unstrained crystal's, and the bare levels the strained film's.", "hse06_gap_eV": 0.31, "r2scan_rvv10_gap_without_spin_orbit_coupling_eV": 0.23, "spin_orbit_coupling_included": true, "bare_ionisation_energy_eV": 4.59, "bare_electron_affinity_eV": 4.28}, "fit": "2 cells of ZnSnSb₂(110) on 2 of BiCuS₂(100), with [1-1-1] along [010], in 112.0 Å² and 208 atoms; the film is strained by +4.7% and −4.7% in the plane and +0.5% along its normal", "values": {"valence_offset_eV": 0.92, "conduction_offset_eV": 0.15, "work_of_separation_J_per_m2": 0.67, "shortest_distance_across_A": 2.29, "interface_dipole_eV": 0.7, "alignment": "between types I and II, as the two conduction edges are nearly level"}, "standard_errors": {}, "definitions": {"valence_offset_eV": "The film's valence edge less the substrate's.", "conduction_offset_eV": "The film's conduction edge less the substrate's.", "work_of_separation_J_per_m2": "The energy to part the interface into two relaxed slabs, with the film still strained.", "shortest_distance_across_A": "The shortest distance between an atom of the substrate and one of the film.", "interface_dipole_eV": "How far joining raises the film's levels against the substrate's, from where a common vacuum level puts them."}, "search": ["the learned potential PET-MAD, with D3's dispersion, relaxed 32 placings, and has a work of separation of 0.68 J/m² for this one", "BiCuS₂ ends, before relaxing and in one cell of its face, in S₂, Bi₂Cu₂ at 0.8 Å, S₂ at 1.5 Å", "ZnSnSb₂ ends, before relaxing and in one cell of its face, in ZnSnSb₂, ZnSnSb₂ at 2.3 Å"], "other_endings": [], "bonding": "shortest distance across 2.29 Å (Zn–S, the film's atom first); contacts within 1.17 times their covalent radii and 0.7 Å of both atoms' shortest: Zn–S 0.9 per nm² at 2.29 Å, Sb–S 1.8 per nm² at 2.51–2.56 Å, Sn–S 0.9 per nm² at 2.62 Å, Sb–Bi 0.9 per nm² at 2.98 Å, Sn–Bi 0.9 per nm² at 3.25 Å", "structure": {"cell_A": [[-7.784, 0.0, 0.0], [-3.892, -14.384, 0.0], [0.0, 0.0, 60.48]], "symbols": "S S Bi Cu Cu Bi S S S S Bi Cu Cu Bi S S S S Bi Cu Cu Bi S S S S Bi Cu Cu Bi S S S S Bi Cu Cu Bi S S S S Bi Cu Cu Bi S S S S Bi Cu Cu Bi S S S S Bi Cu Cu Bi S S S S Bi Cu Cu Bi S S S S Bi Cu Cu Bi S S S S Bi Cu Cu Bi S S S S Bi Cu Cu Bi S S S S Bi Cu Cu Bi S S S S Bi Cu Cu Bi S S S S Bi Cu Cu Bi S S S S Bi Cu Cu Bi S S Sb Zn Sn Sb Sb Zn Sn Sb Sb Zn Sn Sb Sb Zn Sn Sb Sb Zn Sn Sb Sb Zn Sn Sb Sb Zn Sn Sb Sb Zn Sn Sb Sb Zn Sn Sb Sb Zn Sn Sb Sb Zn Sn Sb Sb Zn Sn Sb Sb Zn Sn Sb Sb Zn Sn Sb Sb Zn Sn Sb Sb Zn Sn Sb Sb Zn Sn Sb Sb Zn Sn Sb Sb Zn Sn Sb Sb Zn Sn Sb", "substrate_atoms": 128, "positions_from_the_learned_potential_A": [[-4.86, -2.7, 7.33], [-6.81, -6.04, 8.06], [-6.81, -1.06, 8.03], [-6.8, -11.66, 8.94], [-4.9, -4.56, 8.52], [-4.95, -7.99, 7.73], [-4.86, -12.82, 8.91], [-6.84, -9.46, 9.02], [-4.86, -4.62, 10.75], [-6.8, -1.45, 10.58], [-6.81, -6.36, 11.2], [-6.81, -9.67, 11.3], [-4.86, -2.43, 11.38], [-4.86, -13.51, 11.39], [-4.86, -8.66, 12.05], [-6.81, -11.81, 12.13], [-4.86, -2.59, 13.65], [-6.81, -5.77, 13.75], [-6.81, -0.89, 14.33], [-6.81, -11.91, 14.42], [-4.86, -4.72, 14.46], [-4.86, -8.08, 14.55], [-4.86, -12.96, 15.13], [-6.81, -9.78, 15.23], [-4.86, -4.6, 16.74], [-6.81, -1.42, 16.84], [-6.81, -6.3, 17.42], [-6.81, -9.66, 17.51], [-4.86, -2.47, 17.55], [-4.86, -13.49, 17.64], [-4.86, -8.61, 18.22], [-6.81, -11.8, 18.32], [-4.86, -2.59, 19.83], [-6.81, -5.77, 19.93], [-6.81, -0.89, 20.5], [-6.81, -11.91, 20.6], [-4.86, -4.72, 20.64], [-4.86, -8.08, 20.73], [-4.86, -12.96, 21.31], [-6.81, -9.78, 21.41], [-4.86, -4.6, 22.92], [-6.81, -1.42, 23.02], [-6.81, -6.3, 23.59], [-6.81, -9.66, 23.68], [-4.86, -2.47, 23.73], [-4.86, -13.49, 23.82], [-4.86, -8.61, 24.4], [-6.81, -11.8, 24.5], [-4.82, -2.58, 26.0], [-6.83, -5.77, 26.11], [-6.76, -0.86, 26.58], [-6.72, -11.9, 26.77], [-4.89, -4.74, 26.77], [-4.86, -8.07, 26.93], [-4.81, -12.99, 27.51], [-6.8, -9.79, 27.66], [-5.12, -4.67, 29.04], [-6.72, -1.42, 29.19], [-7.2, -6.3, 30.13], [-6.89, -9.68, 29.94], [-4.75, -2.52, 29.27], [-4.69, -13.63, 30.02], [-4.89, -8.73, 30.64], [-6.64, -11.88, 30.64], [-0.97, -2.7, 7.33], [-2.92, -6.04, 8.06], [-2.92, -1.06, 8.03], [-10.69, -11.66, 8.94], [-8.79, -4.56, 8.52], [-8.85, -7.99, 7.73], [-8.75, -12.82, 8.91], [-2.95, -9.46, 9.02], [-8.75, -4.62, 10.75], [-2.91, -1.45, 10.58], [-2.92, -6.36, 11.2], [-2.92, -9.67, 11.3], [-0.97, -2.43, 11.38], [-8.75, -13.51, 11.39], [-8.76, -8.66, 12.05], [-10.7, -11.81, 12.13], [-0.97, -2.59, 13.65], [-2.92, -5.77, 13.75], [-2.92, -0.89, 14.33], [-10.7, -11.91, 14.42], [-8.76, -4.72, 14.46], [-8.76, -8.08, 14.55], [-8.76, -12.96, 15.13], [-2.92, -9.78, 15.23], [-8.76, -4.6, 16.74], [-2.92, -1.42, 16.84], [-2.92, -6.3, 17.42], [-2.92, -9.66, 17.51], [-0.97, -2.47, 17.55], [-8.76, -13.49, 17.64], [-8.76, -8.61, 18.22], [-10.7, -11.8, 18.32], [-0.97, -2.59, 19.83], [-2.92, -5.77, 19.93], [-2.92, -0.89, 20.5], [-10.7, -11.91, 20.6], [-8.76, -4.72, 20.64], [-8.76, -8.08, 20.73], [-8.76, -12.96, 21.31], [-2.92, -9.78, 21.41], [-8.76, -4.6, 22.92], [-2.92, -1.42, 23.02], [-2.92, -6.3, 23.59], [-2.92, -9.66, 23.68], [-0.97, -2.47, 23.73], [-8.76, -13.49, 23.82], [-8.76, -8.61, 24.4], [-10.7, -11.8, 24.5], [-0.91, -2.61, 26.01], [-2.94, -5.77, 26.12], [-2.84, -0.84, 26.47], [-10.66, -11.97, 26.76], [-8.77, -4.77, 26.82], [-8.76, -8.11, 26.94], [-8.69, -12.98, 27.43], [-2.93, -9.81, 27.53], [-8.97, -4.64, 29.11], [-2.85, -1.38, 29.03], [-3.25, -6.19, 29.97], [-2.91, -9.58, 29.77], [-0.9, -2.47, 29.37], [-8.6, -13.68, 29.88], [-8.79, -8.61, 30.71], [-10.51, -11.81, 30.61], [-3.54, -4.95, 53.1], [-8.93, -6.02, 52.37], [-6.03, -9.46, 52.39], [-8.52, -8.5, 53.15], [-7.4, -4.66, 50.73], [-9.45, -9.18, 50.76], [-4.71, -5.66, 50.63], [-4.27, -8.45, 50.49], [-8.23, -8.46, 48.51], [-5.66, -9.24, 48.39], [-8.59, -5.65, 48.38], [-3.5, -4.67, 48.27], [-4.48, -8.26, 46.26], [-4.69, -5.65, 46.14], [-9.56, -9.25, 46.15], [-7.25, -4.85, 46.04], [-3.36, -4.85, 44.02], [-8.58, -5.64, 43.92], [-5.67, -9.25, 43.91], [-8.37, -8.26, 43.8], [-7.39, -4.67, 41.79], [-9.55, -9.24, 41.67], [-4.7, -5.65, 41.68], [-4.33, -8.45, 41.57], [-8.22, -8.45, 39.56], [-5.66, -9.24, 39.45], [-8.59, -5.65, 39.45], [-3.5, -4.67, 39.33], [-4.46, -8.25, 37.34], [-4.61, -5.63, 37.18], [-9.57, -9.26, 37.23], [-7.16, -4.83, 37.12], [-3.15, -4.8, 35.13], [-8.37, -5.55, 34.93], [-5.72, -9.28, 35.06], [-8.31, -8.18, 34.95], [-7.16, -4.75, 32.68], [-9.37, -9.18, 32.84], [-4.37, -5.44, 32.7], [-4.14, -8.29, 32.95], [-5.49, -12.15, 53.1], [-10.87, -13.21, 52.37], [-4.08, -2.26, 52.39], [-6.57, -1.31, 53.15], [-9.34, -11.85, 50.73], [-7.51, -1.99, 50.76], [-6.66, -12.86, 50.63], [-2.33, -1.26, 50.49], [-6.29, -1.26, 48.51], [-3.72, -2.05, 48.39], [-10.54, -12.84, 48.38], [-5.45, -11.86, 48.27], [-2.53, -1.07, 46.26], [-6.63, -12.84, 46.14], [-7.62, -2.05, 46.15], [-9.19, -12.04, 46.04], [-5.3, -12.05, 44.02], [-10.53, -12.83, 43.92], [-3.72, -2.06, 43.91], [-6.42, -1.07, 43.8], [-9.34, -11.86, 41.79], [-7.61, -2.05, 41.67], [-6.64, -12.84, 41.68], [-2.38, -1.26, 41.57], [-6.28, -1.26, 39.56], [-3.72, -2.05, 39.45], [-10.54, -12.84, 39.45], [-5.45, -11.86, 39.33], [-2.54, -1.06, 37.34], [-6.72, -12.84, 37.27], [-7.63, -2.06, 37.23], [-9.26, -12.07, 37.04], [-5.43, -12.07, 35.12], [-10.73, -12.96, 35.02], [-3.71, -2.04, 34.99], [-6.48, -1.16, 34.81], [-9.63, -11.77, 32.99], [-8.0, -2.24, 32.93], [-7.0, -12.96, 32.94], [-2.71, -1.41, 32.42]], "relaxed_positions_A": [[-4.86, -2.7, 7.33], [-6.81, -6.04, 8.06], [-6.81, -1.06, 8.03], [-6.8, -11.66, 8.94], [-4.9, -4.56, 8.52], [-4.95, -7.99, 7.73], [-4.86, -12.82, 8.91], [-6.84, -9.46, 9.02], [-4.86, -4.62, 10.75], [-6.8, -1.45, 10.58], [-6.81, -6.36, 11.2], [-6.81, -9.67, 11.3], [-4.86, -2.43, 11.38], [-4.86, -13.51, 11.39], [-4.86, -8.66, 12.05], [-6.81, -11.81, 12.13], [-4.86, -2.59, 13.65], [-6.81, -5.77, 13.75], [-6.81, -0.89, 14.33], [-6.81, -11.91, 14.42], [-4.86, -4.72, 14.46], [-4.86, -8.08, 14.55], [-4.86, -12.96, 15.13], [-6.81, -9.78, 15.23], [-4.86, -4.6, 16.74], [-6.81, -1.42, 16.84], [-6.81, -6.3, 17.42], [-6.81, -9.66, 17.51], [-4.86, -2.47, 17.55], [-4.86, -13.49, 17.64], [-4.86, -8.61, 18.22], [-6.81, -11.8, 18.32], [-4.86, -2.59, 19.83], [-6.81, -5.77, 19.93], [-6.81, -0.89, 20.5], [-6.81, -11.91, 20.6], [-4.86, -4.72, 20.64], [-4.86, -8.08, 20.73], [-4.86, -12.96, 21.31], [-6.81, -9.78, 21.41], [-4.86, -4.6, 22.92], [-6.81, -1.42, 23.02], [-6.81, -6.3, 23.59], [-6.81, -9.66, 23.68], [-4.86, -2.47, 23.73], [-4.86, -13.49, 23.82], [-4.86, -8.61, 24.4], [-6.81, -11.8, 24.5], [-4.84, -2.6, 26.0], [-6.83, -5.8, 26.1], [-6.79, -0.91, 26.67], [-6.73, -11.9, 26.77], [-4.9, -4.75, 26.77], [-4.83, -8.09, 26.96], [-4.83, -13.03, 27.56], [-6.79, -9.81, 27.68], [-5.04, -4.75, 29.04], [-6.74, -1.49, 29.26], [-7.08, -6.25, 30.17], [-6.86, -9.69, 29.98], [-4.75, -2.61, 29.39], [-4.74, -13.65, 30.07], [-4.84, -8.71, 30.65], [-6.67, -11.89, 30.71], [-0.97, -2.7, 7.33], [-2.92, -6.04, 8.06], [-2.92, -1.06, 8.03], [-10.69, -11.66, 8.94], [-8.79, -4.56, 8.52], [-8.85, -7.99, 7.73], [-8.75, -12.82, 8.91], [-2.95, -9.46, 9.02], [-8.75, -4.62, 10.75], [-2.91, -1.45, 10.58], [-2.92, -6.36, 11.2], [-2.92, -9.67, 11.3], [-0.97, -2.43, 11.38], [-8.75, -13.51, 11.39], [-8.76, -8.66, 12.05], [-10.7, -11.81, 12.13], [-0.97, -2.59, 13.65], [-2.92, -5.77, 13.75], [-2.92, -0.89, 14.33], [-10.7, -11.91, 14.42], [-8.76, -4.72, 14.46], [-8.76, -8.08, 14.55], [-8.76, -12.96, 15.13], [-2.92, -9.78, 15.23], [-8.76, -4.6, 16.74], [-2.92, -1.42, 16.84], [-2.92, -6.3, 17.42], [-2.92, -9.66, 17.51], [-0.97, -2.47, 17.55], [-8.76, -13.49, 17.64], [-8.76, -8.61, 18.22], [-10.7, -11.8, 18.32], [-0.97, -2.59, 19.83], [-2.92, -5.77, 19.93], [-2.92, -0.89, 20.5], [-10.7, -11.91, 20.6], [-8.76, -4.72, 20.64], [-8.76, -8.08, 20.73], [-8.76, -12.96, 21.31], [-2.92, -9.78, 21.41], [-8.76, -4.6, 22.92], [-2.92, -1.42, 23.02], [-2.92, -6.3, 23.59], [-2.92, -9.66, 23.68], [-0.97, -2.47, 23.73], [-8.76, -13.49, 23.82], [-8.76, -8.61, 24.4], [-10.7, -11.8, 24.5], [-0.94, -2.63, 26.01], [-2.94, -5.8, 26.1], [-2.87, -0.88, 26.53], [-10.69, -12.01, 26.75], [-8.76, -4.79, 26.8], [-8.76, -8.14, 26.96], [-8.7, -13.02, 27.46], [-2.92, -9.87, 27.54], [-8.91, -4.71, 29.08], [-2.87, -1.43, 29.07], [-3.12, -6.46, 29.78], [-2.88, -9.7, 29.78], [-0.93, -2.54, 29.44], [-8.62, -13.67, 29.93], [-8.78, -8.6, 30.66], [-10.53, -11.83, 30.69], [-3.57, -4.89, 53.1], [-8.95, -5.95, 52.37], [-6.05, -9.39, 52.39], [-8.54, -8.43, 53.15], [-7.42, -4.59, 50.73], [-9.48, -9.12, 50.76], [-4.73, -5.6, 50.63], [-4.3, -8.39, 50.49], [-8.25, -8.39, 48.51], [-5.69, -9.17, 48.39], [-8.61, -5.59, 48.38], [-3.52, -4.6, 48.27], [-4.5, -8.2, 46.26], [-4.71, -5.58, 46.14], [-9.58, -9.18, 46.15], [-7.27, -4.79, 46.04], [-3.38, -4.79, 44.02], [-8.6, -5.58, 43.92], [-5.69, -9.19, 43.91], [-8.39, -8.2, 43.8], [-7.42, -4.6, 41.79], [-9.57, -9.18, 41.67], [-4.72, -5.59, 41.68], [-4.35, -8.39, 41.57], [-8.24, -8.39, 39.56], [-5.69, -9.17, 39.45], [-8.61, -5.59, 39.45], [-3.52, -4.6, 39.33], [-4.48, -8.23, 37.33], [-4.65, -5.62, 37.21], [-9.56, -9.17, 37.19], [-7.18, -4.76, 37.14], [-3.18, -4.85, 35.18], [-8.35, -5.45, 34.9], [-5.64, -9.18, 34.95], [-8.27, -8.1, 34.93], [-6.98, -4.68, 32.7], [-9.49, -8.95, 32.81], [-4.03, -4.84, 32.44], [-4.15, -7.87, 32.91], [-5.51, -12.08, 53.1], [-10.89, -13.15, 52.37], [-4.11, -2.2, 52.39], [-6.59, -1.24, 53.15], [-9.37, -11.78, 50.73], [-7.53, -1.93, 50.76], [-6.68, -12.79, 50.63], [-2.35, -1.2, 50.49], [-6.31, -1.2, 48.51], [-3.74, -1.98, 48.39], [-10.56, -12.78, 48.38], [-5.47, -11.79, 48.27], [-2.55, -1.01, 46.26], [-6.66, -12.78, 46.14], [-7.64, -1.99, 46.15], [-9.22, -11.98, 46.04], [-5.33, -11.98, 44.02], [-10.55, -12.77, 43.92], [-3.75, -1.99, 43.91], [-6.44, -1.01, 43.8], [-9.36, -11.8, 41.79], [-7.63, -1.99, 41.67], [-6.66, -12.78, 41.68], [-2.41, -1.19, 41.57], [-6.3, -1.19, 39.56], [-3.74, -1.98, 39.45], [-10.56, -12.78, 39.45], [-5.47, -11.79, 39.33], [-2.58, -0.98, 37.33], [-6.76, -12.74, 37.25], [-7.66, -1.98, 37.21], [-9.32, -12.0, 37.03], [-5.51, -11.99, 35.08], [-10.82, -12.91, 35.0], [-3.77, -2.09, 35.02], [-6.54, -1.13, 34.76], [-9.67, -11.56, 33.09], [-8.11, -2.36, 32.94], [-7.16, -13.03, 33.02], [-2.82, -1.63, 32.37]], "largest_force_eV_per_A": 0.051}, "notes_on_the_results": {"warnings": ["The slab of BiCuS₂ carries a field, by which its levels are put 0.16 eV lower at the interface than in its middle. The values are less sure for that.", "Alone, the slab of BiCuS₂ has states deep in its gap, as a face that isn't fully reconstructed does. Its bare levels, the dipole and the work may therefore be far from a real surface's, and so may the line-up where the crystals hardly bond.", "The joined cell has next to no gap in r²SCAN, so the offsets depend on how the states there are filled.", "The comparison with measurements had no search of the whole zone, and took every spin–orbit shift from r²SCAN, so it doesn't test how the edges of BiCuS₂ and ZnSnSb₂ are found here."]}, "run_times": ["structure search with the learned potential PET-MAD and D3 (208 atoms): 346 s on 16 vCPUs (Intel Xeon).", "r²SCAN+rVV10 potentials and edges of a bulk crystal in our DFT code, 2 runs (8 to 16 atoms): 9 to 10 s each on 16 vCPUs (AMD EPYC).", "HSE06 band edges of a bulk crystal in our DFT code (16 atoms): 8 s on 60 vCPUs (AMD EPYC).", "HSE06 band edges of a bulk crystal in our DFT code (8 atoms): 34 s on 16 vCPUs (Intel Xeon).", "r²SCAN+rVV10 relaxation of a slab in our DFT code, 3 runs (80 to 208 atoms): 70 to 1,970 s each on 16 vCPUs (AMD EPYC, Intel Xeon).", "r²SCAN+rVV10 single point of a slab in our DFT code (208 atoms): 235 s on 60 vCPUs (Intel Xeon).", "r²SCAN+rVV10 single point of a slab in our DFT code, 2 runs (80 to 128 atoms): 74 to 215 s each on 16 vCPUs (AMD EPYC, Intel Xeon).", "HSE06 band edges of BiCuS₂, at listed points and over the zone, in our DFT code (16 atoms): 25 s on 16 vCPUs (AMD EPYC).", "HSE06 band edges of BiCuS₂ over the zone, without and with spin–orbit coupling, each started from r²SCAN, in our DFT code (16 atoms): 782 s on 16 vCPUs (Intel Xeon).", "HSE06 band edges of ZnSnSb₂, at listed points and over the zone, in our DFT code (8 atoms): 19 s on 16 vCPUs (AMD EPYC).", "HSE06 band edges of ZnSnSb₂ over the zone, without and with spin–orbit coupling, each started from r²SCAN, in our DFT code (8 atoms): 247 s on 16 vCPUs (Intel Xeon)."]}